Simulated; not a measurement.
{"formula": "Ca2Ru7O18", "space_group": "P-1", "property": "effective masses", "method": {"name": "r²SCAN without spin–orbit coupling or phonons, as the bare bands' conductivity masses, averaged over each edge's carriers at 300 K", "program": "The DFT code and BoltzTraP2 26.3.1", "known_error": "We have no test on magnets or on bands as narrow as its electrons' and holes', whose masses depend strongly on the functional, and whose real carriers often hop as small polarons."}, "notes": ["A carrier's mass is the harmonic mean over directions.", "The distance to the next band is the least at one k-point, among the states within 0.1 eV of the edge.", "The moments are held in their order, which a real crystal may have lost at 300 K. Another order, even of nearly the same energy, can halve or double a heavy mass.", "The remaining notes are on the crystal's structure and ground state.", "r²SCAN can choose the wrong magnetic order, or give one to a crystal that really has none."], "caution": "Some of these results are doubtful; see the notes after them.", "structure": {"cell": {"a": 6.553, "b": 6.988, "c": 7.615, "alpha": 92.17, "beta": 95.2, "gamma": 116.11}, "sites": [["Ca", "2i", 0.3226, 0.6753, 0.0679], ["Ru", "1a", 0, 0, 0], ["Ru", "2i", 0.1629, 0.3786, 0.6946], ["Ru", "2i", 0.2111, 0.8834, 0.689], ["Ru", "2i", 0.3837, 0.2826, 0.381], ["O", "2i", 0.0472, 0.2706, 0.9132], ["O", "2i", 0.0884, 0.1298, 0.2467], ["O", "2i", 0.0963, 0.7589, 0.4584], ["O", "2i", 0.1087, 0.6101, 0.7875], ["O", "2i", 0.2742, 0.1658, 0.6024], ["O", "2i", 0.2982, 0.0256, 0.9271], ["O", "2i", 0.319, 0.5164, 0.4814], ["O", "2i", 0.4841, 0.5402, 0.8131], ["O", "2i", 0.4889, 0.0822, 0.3194]], "relaxed_in": "r²SCAN", "starting_structure": "a guess, made by putting other elements into another crystal's structure, and relaxing or resizing it with learned potentials"}, "values": {"electron_mass_mₑ": 3.4, "electron_masses_by_direction_mₑ": {"at 30° from the normal to the bc plane": 2.4, "at 12° from b": 3.4, "at 23° from the normal to the ab plane": 5.5}, "electron_density_of_states_mass_mₑ": 4.9, "effective_density_of_conduction_states_at_300_K_per_cm3": 2.7e+20, "distance_to_the_next_conduction_band_of_its_spin_eV": 0.0, "hole_mass_mₑ": 5.0, "hole_masses_by_direction_mₑ": {"at 44° from the normal to the ab plane": 2.0, "at 48° from the normal to the ab plane": 14, "at 27° from the normal to the bc plane": 28}, "hole_density_of_states_mass_mₑ": 7.1, "effective_density_of_valence_states_at_300_K_per_cm3": 4.7e+20, "distance_to_the_next_valence_band_of_its_spin_eV": 0.02}, "ground_state": {"method": "r²SCAN", "program": "dft", "energy_above_hull_meV_per_atom": 48, "magnetic_order": "antiferromagnetic"}, "notes_on_the_results": {"notes": ["The gap of these bands, 0.13 eV, is well under HSE06's, 1.16, but HSE06 can overstate the gaps of such compounds, so either may be the nearer.", "The real crystal may be a metal, without these band edges.", "The magnetic cell is twice as large as the crystal's primitive cell. That folds the bands, so the next band can be the same one, brought from another wavevector.", "The remaining notes are on the crystal's structure and ground state.", "Against the structure on which the magnetic orders were first compared, the lowest one's relaxation strains the crystal by up to 1.5% and shifts atoms by up to 0.12 Å.", "Without a U, the gap in r²SCAN of a compound with moments on an open d shell can be several times too narrow.", "The ground state leaves out spin–orbit coupling, which is strong on Ru, and can change or remove the moments, and with them the order and any gap."]}, "run_times": {"this_property": ["r²SCAN single point with band energies, 10 runs (54 atoms, 192 k-points, spin-polarised): from 3.8 min (bands at 2 k-points) to 6.9 min (bands at 160 k-points) on 16 vCPUs (AMD EPYC), summing to 56 min.", "BoltzTraP2, band interpolation and Boltzmann transport (54 atoms, 22 bands, 577 irreducible k-points): 11 s on 4 vCPUs (AMD EPYC).", "Together these used 15 vCPU-hours."]}}